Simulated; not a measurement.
{"property": "local vibrational modes of a defect", "host": "hafnon, HfSiO₄", "formula": "HfSiO4", "defect": "La on a site of Hf paired with N on a site of O", "symbol": "La_Hf–N_O", "charge": "0", "space_group_of_the_host": "I4_1/amd", "series": ["Local modes of N on a site of O paired with another defect, in hafnon, HfSiO₄", "Local modes of La_Hf–N_O in hafnon, HfSiO₄, by charge", "Local modes of La_Hf–N_O(0) across hosts"], "method": "Every value is calculated by DFT, and not measured, in the plane-wave PAW program VASP 6.6.1, and is in the meta-GGA r²SCAN unless it's under another method's name. The cell has 96 sites, on the lattice of r²SCAN in our DFT code, with one mean-value k-point, a cutoff of 500 eV and the PAW files Hf_sv_GW, La_GW, N_GW_new, O_GW_new and Si. Each run began with a rough one in PBEsol. The form and spin that it starts from were the lowest at this charge in HSE06, in a search of many sites, shapes and spins in our DFT code, on an earlier build, in which this charge is stable for some Fermi levels. That leaves out states whose carrier spreads into the host's bands. Such a search misses a lower form in about 4% of cases. r²SCAN relaxed that start, and moved the light atom (N#1) by ±0.02 Å along three axes. The other force constants began as the perfect supercell's in r²SCAN, with guessed springs for new bonds. Those that a local mode needs were then calculated, by further moves along it, until at least 95% of it lay along calculated moves. That analysis is by our own code. To compare methods, the screened hybrid HSE06 and the GGAs PBEsol and RPBE were each set to relax the defect in that cell, and to move it there along the highest of those modes, up to three (only the highest of a degenerate set), allowing for a small change in their shape. All keep that one lattice. Each method's own would change its values. There is no dispersion term, spin–orbit coupling, temperature or zero-point expansion of the lattice.", "lab_check": "For modes of heavier atoms, r²SCAN passed a check against 45 measured lines in semiconductors, with none in an oxide. It found no mode for one. Its harmonic values of the rest were 2.0% off on average and 9% at worst, and its changes between defects in one host were 8% off, with the right sign in 269 of the 270 that were over 3%. HSE06 was about 2% off, and PBEsol and RPBE 3 to 4% too low. Over both H and heavier atoms, 45 isotope shifts were 4.6% off. Most of the measured lines were read in abstracts, reviews and tables, and no mode in a gap of the host's bands was among them.", "known_error": "In 95 defects in oxides, nitrides and other crystals with wide gaps, a cell of about twice this size changed local modes by 0.5% on average and 2.6% at most, but for one that relaxed otherwise. A 2×2×2 k-mesh changed those of about 120 defects by 0.2% on average and 3% at most. Harder PAW files at 950 eV changed 115 defects' modes by 0.5% on average and 7% at most. Moving every atom changed three defects' by at most 0.2%. A mode near a band's edge can count as local in one cell and not in another, and one can be missed if it's weakly localised, above all in a gap, or if it lies mostly on a displaced neighbour. Under 1,000 cm⁻¹ HSE06's values, which come from its forces, are now and then rough. ", "definitions": "A local mode here lies outside the perfect crystal's phonon bands (over 1% above their top, or in a gap and 2.5% clear of them), and has at least 30% of its kinetic energy on the light atoms and their neighbours. The defect's other atoms may have modes of their own, which are given apart, and only where they were calculated and lie over 2% above the bands. The point group is that of the atoms within about 3 Å of the defect, to 0.05 Å. Modes that it makes degenerate are given as one, at their mean, since the cell's shape and its k-points can split them, and can lower the point group too. Wavenumbers are harmonic unless they're called anharmonic, and are for each element's commonest isotope. Whether a mode shows in infrared absorption or Raman scattering isn't calculated. A light atom's force constants and own wavenumbers are with every other atom held, along its three principal axes, and aren't lines of a spectrum. Its quartiles are those of the wavenumbers among which its kinetic energy along that axis is shared once all atoms move. Inside the host's bands these are rough, since they rest mostly on the perfect crystal's force constants, and are no sharp lines. A small v is a vacancy.", "structure_in_r²SCAN": {"shape": "One La lies on an 8-fold site of Hf, with 7 O at 2.27 to 2.46 Å and 1 N at 2.63 Å. One N lies 0.35 Å from a 3-fold site of O, with 1 Si at 1.76 Å, 1 Hf at 2.22 Å and 1 La at 2.63 Å. Those two atoms are 2.63 Å apart.", "point_group": "Cs", "atoms_Å": {"N#1": "0.000 0.000 0.000", "Si#2": "0.000 -1.505 0.916", "Hf#3": "-0.001 2.079 -0.782", "La#4": "0.000 -1.357 -2.257"}, "largest_force_left_eV/Å": 0.008}, "electrons_in_r²SCAN": {"net_spin_μB": 2, "moments_in_the_atoms'_spheres_μB": {"N#1": 1.18}, "least_gap_within_one_spin_at_the_k_point_eV": 1.42, "energies_of_other_net_spins_above_it_unrelaxed_eV": {"0 μB, with every electron paired (opposed spins weren't tried, and may lie lower)": 1.33, "4 μB": 5.98}}, "top_of_the_host's_phonon_bands_in_r²SCAN": "1117 cm⁻¹, from the force constants of a perfect cell of 180 sites. Those lack the long-range field of the longest longitudinal optical waves, which may lie higher, or in a gap. Without that field a gap among the optical bands can also close, and a mode in it then isn't listed.", "local_modes": [{"r²SCAN_wavenumber_cm⁻¹": 831, "degeneracy": 1, "lies": "in the gap between the host's phonon bands, from 681 to 877 cm⁻¹", "motion": "It mainly stretches Si#2–N#1.", "shares_of_its_kinetic_energy": {"N#1": 0.75, "Si#2": 0.21}, "moves_for_a_longest_of_1": {"N#1": "0.00 0.86 -0.50", "Si#2": "0.00 -0.31 0.21"}, "changes_of_bonds_with_those_moves": {"N#1–Si#2": 1.37, "N#1–Hf#3": -1.0}, "direction_of_N#1's_move": "60° from the c axis", "isotopes_in_r²SCAN": [{"change": "¹⁵N in place of ¹⁴N at N#1", "wavenumber_cm⁻¹": 810, "shift_cm⁻¹": -21.0}, {"change": "³⁰Si in place of ²⁸Si at Si#2", "wavenumber_cm⁻¹": 825, "shift_cm⁻¹": -5.8}], "by_method_cm⁻¹": {"r²SCAN": 831, "HSE06": 814, "PBEsol": 847, "RPBE": 860}, "methods'_range_as_%_of_their_mean": 5.6}], "light_atoms_in_r²SCAN": [{"atom": "N#1", "neighbours_Å": {"Si#2": 1.762, "Hf#3": 2.221, "La#4": 2.634}, "principal_axes": [{"axis": "0.00 -0.87 0.50", "force_constant_eV/Å²": 29.2, "own_wavenumber_cm⁻¹": 753, "quartiles_cm⁻¹": [830, 830, 830]}, {"axis": "0.00 0.50 0.87", "force_constant_eV/Å²": 8.2, "own_wavenumber_cm⁻¹": 399, "quartiles_cm⁻¹": [340, 380, 450]}, {"axis": "1.00 0.00 0.00", "force_constant_eV/Å²": 3.52, "own_wavenumber_cm⁻¹": 261, "quartiles_cm⁻¹": [180, 220, 310]}]}], "bonds_by_method_Å": {"N#1–Si#2": {"r²SCAN": 1.762, "HSE06": 1.776, "PBEsol": 1.748, "RPBE": 1.745}}, "host_crystal": {"primitive_cell_Å": ["3.2906 3.2906 2.9854", "-3.2906 -3.2906 2.9854", "3.2906 -3.2906 -2.9854"], "supercell_matrices": {"96 sites": [[-2, 0, 0], [0, 0, -2], [-2, -2, -2]]}}, "run_times": ["r²SCAN relaxation, force constants and local modes, in VASP, in the small cell (96 atoms): 3,060 s on 16 vCPUs (Intel Xeon).", "HSE06 relaxation and displacements, in VASP, in the small cell (96 atoms): 4,857 s on 32 vCPUs (AMD EPYC).", "PBEsol relaxation and displacements, in VASP, in the small cell (96 atoms): 1,387 s on 16 vCPUs (AMD EPYC).", "RPBE relaxation and displacements, in VASP, in the small cell (96 atoms): 1,990 s on 16 vCPUs (AMD EPYC).", "r²SCAN single point at another spin, in VASP, in the small cell (96 atoms): 259 s on 16 vCPUs (AMD EPYC).", "r²SCAN single point at another spin, in VASP, in the small cell, begun again by direct minimisation as density mixing had failed (96 atoms): 2,003 s on 16 vCPUs (AMD EPYC)."]}